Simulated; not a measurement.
{"series": "Local modes of N_O–v_Al(+4) across hosts", "what_changes": "the host", "about": "These values are gathered from the members' own records, and the series may have further members that aren't given here. A pair of members is compared in the methods that have both. The methods disagree on it if two put it in opposite orders, each by more than any stated margin, and it's otherwise too close to tell if one is within that margin. Signs are counted likewise. A percentage is null where the mean size is within the margin. Agreement between methods doesn't show that they're right.", "quantities": [{"quantity": "the harmonic wavenumber of the highest local vibrational mode of the defect's light atoms and their neighbours, in cm⁻¹", "methods_and_checks": ["Plane-wave PAW DFT in VASP, by finite displacements, in cells of 64 to 224 sites. Each method relaxes the defect itself, on one fixed lattice. A mode counts as local only outside the host's phonon bands, so a defect with none may still vibrate faster than one whose mode lies in a gap between them. Another method's value is for the mode that is highest in r²SCAN, though it may not be that method's own highest. It's r²SCAN's value times their ratio, which may be from a smaller cell or fewer k-points. A small v is a vacancy. For modes of heavier atoms, r²SCAN passed a check against 45 measured lines in semiconductors, with none in an oxide. It found no mode for one. Its harmonic values of the rest were 2.0% off on average and 9% at worst, and its changes between defects in one host were 8% off, with the right sign in 269 of the 270 that were over 3%. HSE06 was about 2% off, and PBEsol and RPBE 3 to 4% too low."], "members": [{"member": "α-Al₂O₃", "note": "In r²SCAN it lies 82% above the host's phonon bands. The light atom with the largest share is N (63%), which is nearest to O at 1.20 Å and O at 1.28 Å. Its name may not fit its structure.", "r²SCAN": 1598.0, "HSE06": 1704.0, "PBEsol": 1555.0, "RPBE": 1524.0}, {"member": "θ-Al₂O₃", "note": "In r²SCAN it lies 50% above the host's phonon bands. The light atom with the largest share is N (71%), which is nearest to O at 1.25 Å and O at 1.25 Å. Its form may be metastable in r²SCAN. Its name may not fit its structure.", "r²SCAN": 1430.0, "HSE06": 1513.0, "PBEsol": 1407.0, "RPBE": 1370.0}], "agreement": {"margin": 10.0, "all methods": {"on_each_member's_sign": {"agree": 2, "disagree": 0}, "on_each_pair's_order": {"agree": 1, "disagree": 0}}, "HSE06 against r²SCAN": {"on_each_member's_sign": {"agree": 2, "disagree": 0}, "on_each_pair's_order": {"agree": 1, "disagree": 0}, "mean_difference": 94.5, "mean_absolute_difference_as_percent_of_the_mean_size": 6.2, "mean_absolute_difference_in_changes_between_members_as_percent_of_their_mean_size": 13.7}, "PBEsol against r²SCAN": {"on_each_member's_sign": {"agree": 2, "disagree": 0}, "on_each_pair's_order": {"agree": 1, "disagree": 0}, "mean_difference": -33.0, "mean_absolute_difference_as_percent_of_the_mean_size": 2.2, "mean_absolute_difference_in_changes_between_members_as_percent_of_their_mean_size": 11.9}, "RPBE against r²SCAN": {"on_each_member's_sign": {"agree": 2, "disagree": 0}, "on_each_pair's_order": {"agree": 1, "disagree": 0}, "mean_difference": -67.0, "mean_absolute_difference_as_percent_of_the_mean_size": 4.4, "mean_absolute_difference_in_changes_between_members_as_percent_of_their_mean_size": 8.3}}}]}